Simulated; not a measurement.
{"material": "P-4m2 AlInP₂(100) [zincblende (110)] on Im-3 IrP₃(110)", "family": "junctions of semiconductors and insulators", "design": {"substrate": "IrP3", "film": "AlInP2", "fit": 1}, "method": "One abrupt interface between two stoichiometric slabs in vacuum, at 0 K, with the film strained to the substrate. Indices are on the axes of each space group's standard setting. Each crystal was relaxed beforehand in r²SCAN+rVV10 in VASP. The learned potential PET-MAD ranked its faces and endings, and with D3 chose the arrangement, and but for magnetic metals and some other magnets set the film's thinning and inner displacements and each slab's far face, which DFT holds as they are. r²SCAN+rVV10 in our DFT code (PAW, 480 eV, dipole correction) relaxed up to 6 Å on each side of the interface, and the same atoms of each slab alone, for up to three pairs of endings. The values are those of the pair with the highest work of separation less the cost of its two cuts, which is the potential's less what the bare slabs gain in DFT. Band edges are those of the unstrained bulk crystals in HSE06, plus any spin–orbit shift from r²SCAN in VASP, lined up by the atoms' potentials in each slab's middle, and followed to the interface along any field there.", "check_against_measurements": {"summary": "The valence offsets were compared with published measurements on 103 pairs, whatever face was measured, and the conduction offsets on 40, many of them derived from measured gaps. They were 0.91 and 0.93 eV off (root mean square). Half of the valence offsets were within 0.38 eV, but 19 missed by over 1 eV, and the worst by 3.9 eV. Sorted afterwards, those with a face that is said to be made neutral by a partly filled plane, or with a warning of a field, did no better than predicting no change, and those with a gap of over 6 eV were about 1.2 eV off. The work and the dipole are unchecked. About a fifth of the library was added after this comparison: most of its magnets, ordered alloys and semimetals, every crystal of over 24 atoms, and those with Pr, Nd or a noble gas.", "properties": {"valence offset": {"bar": "missed, with a mean error in a change of 0.92 eV, against a bar of 0.35 and 1.76 for predicting no change", "least_change_taken_as_resolved": "0.95 eV"}, "conduction offset": {"bar": "missed, with a mean error in a change of 0.70 eV, against a bar of 0.35 and 1.42 for predicting no change", "least_change_taken_as_resolved": "0.95 eV"}}}, "warnings": ["Under this face, AlInP₂'s ordered cell has planes with unlike shares of In and Al, where a random alloy's are alike. So its bare levels and the values belong to this ordering and ending, and needn't be the alloy's.", "AlInP₂ is a small ordered cell, which stands for a crystal whose mixed atoms are usually disordered. Its gap and band edges may differ from a random one's by a few tenths of an eV.", "Nothing tests how far the two crystals would react in time, or whether this interface could be grown. Other faces, endings or oxygen contents can give very different values."], "caution": "Some of these results are doubtful; see the notes after them.", "substrate": {"formula": "IrP3", "space_group": "Im-3", "lattice_lengths_A": [8.019, 8.019, 8.019], "face": "(110)", "cells_in_the_ending": 1, "outer_planes_before_relaxing": "Ir, P₂ at 0.8 Å, P at 1.2 Å, P₂ at 2.0 Å (the cut goes through a plane of Ir₂, and leaves it partly filled, with Ir)", "on_the_relaxed_bare_face": "each element's outermost atom lies at a depth of 0.0 Å for Ir and 0.5 Å for P", "hse06_gap_eV": 0.7, "r2scan_rvv10_gap_without_spin_orbit_coupling_eV": 0.28, "spin_orbit_coupling_included": true, "bare_ionisation_energy_eV": 4.07, "bare_electron_affinity_eV": 3.37}, "film": {"formula": "AlInP2", "space_group": "P-4m2", "lattice_lengths_A": [4.0, 4.0, 5.688], "face": "(100)", "cells_in_the_ending": 1, "outer_planes_before_relaxing": "AlP, InP at 2.0 Å", "on_the_relaxed_bare_face": "each element's outermost atom lies at a depth of 0.0 Å for P, 0.7 Å for Al and 2.1 Å for In", "note": "The lattice lengths are the unstrained crystal's, and the bare levels the strained film's.", "hse06_gap_eV": 2.19, "r2scan_rvv10_gap_without_spin_orbit_coupling_eV": 1.84, "spin_orbit_coupling_included": true, "bare_ionisation_energy_eV": 5.94, "bare_electron_affinity_eV": 3.75}, "fit": "2 cells of AlInP₂(100) on 1 of IrP₃(110), with [01-1] along [1-1-1], in 45.5 Å² and 104 atoms; the film is strained by +0.2% and −0.3% in the plane and +0.2% along its normal", "values": {"valence_offset_eV": -1.53, "conduction_offset_eV": -0.04, "work_of_separation_J_per_m2": 2.03, "shortest_distance_across_A": 2.18, "interface_dipole_eV": 0.34, "alignment": "between types I and II, as the two conduction edges are nearly level"}, "standard_errors": {}, "definitions": {"valence_offset_eV": "The film's valence edge less the substrate's.", "conduction_offset_eV": "The film's conduction edge less the substrate's.", "work_of_separation_J_per_m2": "The energy to part the interface into two relaxed slabs, with the film still strained.", "shortest_distance_across_A": "The shortest distance between an atom of the substrate and one of the film.", "interface_dipole_eV": "How far joining raises the film's levels against the substrate's, from where a common vacuum level puts them."}, "search": ["the learned potential PET-MAD, with D3's dispersion, relaxed 32 placings of 2 pairs of endings, and has a work of separation of 2.10 J/m² for this one", "IrP₃ ends, before relaxing and in one cell of its face, in Ir, P₂ at 0.8 Å, P at 1.2 Å, P₂ at 2.0 Å (the cut goes through a plane of Ir₂, and leaves it partly filled, with Ir)", "AlInP₂ ends, before relaxing and in one cell of its face, in AlP, InP at 2.0 Å", "AlInP₂'s indices are on its ordered cell's axes, and its (100) is the (110) face of its parent zincblende"], "other_endings": ["in the same DFT with AlInP₂ ending in InP, AlP at 2.0 Å, which ranks 0.29 J/m² behind: valence offset −1.74 eV, conduction offset −0.24 eV, dipole −0.03 eV and work of separation 1.74 J/m², with a bare ionisation energy of 5.77 eV for AlInP₂ and P–P nearest across (its joined cell's furthest atom, of In, moved 0.65 Å; less sure, for states deep in a bare slab's gap)"], "bonding": "shortest distance across 2.18 Å (P–P, the film's atom first); contacts within 1.17 times their covalent radii and 0.7 Å of both atoms' shortest: P–P 4.4 per nm² at 2.18–2.23 Å, P–Ir 2.2 per nm² at 2.36 Å, Al–Ir 4.4 per nm² at 2.48–2.62 Å, Al–P 6.6 per nm² at 2.48–2.62 Å", "structure": {"cell_A": [[6.945, 0.0, 0.0], [-2.315, 6.548, 0.0], [0.0, 0.0, 56.0]], "symbols": "Ir P P P P P P Ir Ir P P P P P P Ir Ir P P P P P P Ir Ir P P P P P P Ir Ir P P P P P P Ir Ir P P P P P P Ir Ir P P P P P P Ir Ir P P P P P P Ir In P Al P In P Al P In P Al P In P Al P In P Al P In P Al P In P Al P In P Al P In P Al P In P Al P", "substrate_atoms": 64, "positions_from_the_learned_potential_A": [[3.53, 0.06, 7.29], [2.43, 1.9, 7.82], [4.02, 3.4, 7.9], [0.11, 4.9, 8.22], [4.7, 0.25, 9.1], [5.78, 2.18, 9.09], [-1.26, 5.83, 9.75], [3.53, 4.89, 9.85], [1.16, 1.66, 9.81], [1.38, 3.98, 9.89], [4.55, 3.04, 10.76], [3.26, 1.21, 10.71], [0.05, 4.88, 11.45], [0.03, 1.42, 11.88], [3.32, 6.04, 11.88], [-1.16, 3.27, 12.69], [3.47, -0.0, 12.69], [4.6, 5.14, 13.48], [1.32, 0.5, 13.48], [4.6, 1.66, 13.91], [0.03, 3.52, 14.7], [1.32, 5.34, 14.7], [3.31, 2.57, 15.49], [1.16, 1.64, 15.52], [3.47, 4.91, 15.52], [5.95, 0.7, 15.56], [-0.03, 6.3, 16.35], [-1.32, 4.48, 16.35], [4.66, 1.62, 17.14], [2.35, 4.68, 17.57], [1.0, 2.78, 17.57], [3.47, -0.0, 18.36], [-1.16, 3.27, 18.36], [2.28, 1.86, 19.15], [3.63, 3.77, 19.15], [-0.03, 4.93, 19.58], [4.66, 0.25, 20.37], [5.95, 2.07, 20.37], [-1.32, 5.84, 21.16], [3.47, 4.91, 21.2], [1.16, 1.64, 21.2], [1.32, 3.98, 21.23], [4.6, 3.02, 22.02], [3.31, 1.2, 22.02], [0.03, 4.89, 22.81], [0.03, 1.41, 23.24], [3.31, 6.05, 23.24], [-1.15, 3.27, 24.03], [3.48, 0.0, 24.03], [4.59, 5.13, 24.83], [1.33, 0.5, 24.82], [4.6, 1.66, 25.25], [0.07, 3.51, 26.01], [1.34, 5.34, 26.02], [3.32, 2.59, 26.83], [1.19, 1.63, 26.86], [3.46, 4.92, 26.9], [5.97, 0.71, 26.94], [0.01, 6.29, 27.61], [-1.29, 4.5, 27.6], [4.7, 1.71, 28.43], [2.39, 4.61, 29.06], [1.07, 2.64, 28.98], [-1.03, 3.46, 29.55], [2.76, 5.71, 48.14], [5.15, 1.56, 48.71], [4.25, 2.21, 46.62], [4.35, 4.58, 46.58], [3.09, 5.47, 44.53], [5.29, 1.46, 44.58], [4.26, 2.19, 42.56], [4.37, 4.57, 42.57], [3.11, 5.47, 40.56], [5.32, 1.45, 40.56], [4.26, 2.19, 38.56], [4.37, 4.57, 38.56], [3.11, 5.47, 36.56], [5.32, 1.45, 36.55], [4.23, 2.19, 34.59], [4.42, 4.55, 34.59], [3.09, 5.41, 32.65], [5.3, 1.38, 32.64], [4.06, 2.06, 30.78], [3.98, 4.41, 30.51], [0.45, 2.43, 48.14], [0.52, 4.84, 48.71], [-0.38, 5.48, 46.62], [2.04, 1.31, 46.58], [0.78, 2.2, 44.53], [0.66, 4.74, 44.58], [-0.37, 5.46, 42.56], [2.05, 1.29, 42.57], [0.79, 2.19, 40.56], [0.69, 4.73, 40.56], [-0.37, 5.46, 38.56], [2.05, 1.29, 38.56], [0.79, 2.19, 36.56], [0.69, 4.73, 36.55], [-0.33, 5.48, 34.51], [2.03, 1.31, 34.54], [0.73, 2.27, 32.57], [0.64, 4.8, 32.44], [0.29, 5.51, 29.99], [1.88, 1.24, 30.54]], "relaxed_positions_A": [[3.53, 0.06, 7.29], [2.43, 1.9, 7.82], [4.02, 3.4, 7.9], [0.11, 4.9, 8.22], [4.7, 0.25, 9.1], [5.78, 2.18, 9.09], [-1.26, 5.83, 9.75], [3.53, 4.89, 9.85], [1.16, 1.66, 9.81], [1.38, 3.98, 9.89], [4.55, 3.04, 10.76], [3.26, 1.21, 10.71], [0.05, 4.88, 11.45], [0.03, 1.42, 11.88], [3.32, 6.04, 11.88], [-1.16, 3.27, 12.69], [3.47, 0.0, 12.69], [4.6, 5.14, 13.48], [1.32, 0.5, 13.48], [4.6, 1.66, 13.91], [0.03, 3.52, 14.7], [1.32, 5.34, 14.7], [3.31, 2.57, 15.49], [1.16, 1.64, 15.52], [3.47, 4.91, 15.52], [5.95, 0.7, 15.56], [-0.03, 6.3, 16.35], [-1.32, 4.48, 16.35], [4.66, 1.62, 17.14], [2.35, 4.68, 17.57], [1.0, 2.78, 17.57], [3.47, 0.0, 18.36], [-1.16, 3.27, 18.36], [2.28, 1.86, 19.15], [3.63, 3.77, 19.15], [-0.03, 4.93, 19.58], [4.66, 0.25, 20.37], [5.95, 2.07, 20.37], [-1.32, 5.84, 21.16], [3.47, 4.91, 21.2], [1.16, 1.64, 21.2], [1.32, 3.98, 21.23], [4.6, 3.02, 22.02], [3.31, 1.2, 22.02], [0.03, 4.89, 22.81], [0.03, 1.41, 23.24], [3.31, 6.05, 23.24], [-1.16, 3.26, 24.03], [3.47, -0.01, 24.03], [4.58, 5.13, 24.83], [1.31, 0.49, 24.83], [4.59, 1.65, 25.26], [0.07, 3.48, 26.01], [1.32, 5.32, 26.04], [3.3, 2.57, 26.83], [1.18, 1.61, 26.87], [3.45, 4.91, 26.89], [5.94, 0.71, 26.94], [-0.03, 6.25, 27.64], [-1.3, 4.46, 27.57], [4.67, 1.73, 28.43], [2.42, 4.61, 29.08], [1.1, 2.64, 29.0], [-1.0, 3.47, 29.55], [2.85, 5.85, 48.18], [5.24, 1.7, 48.76], [4.33, 2.34, 46.67], [4.44, 4.72, 46.62], [3.18, 5.61, 44.58], [5.38, 1.6, 44.63], [4.35, 2.33, 42.61], [4.46, 4.7, 42.61], [3.19, 5.6, 40.61], [5.4, 1.59, 40.61], [4.35, 2.33, 38.6], [4.46, 4.7, 38.61], [3.19, 5.6, 36.6], [5.4, 1.59, 36.6], [4.32, 2.32, 34.61], [4.51, 4.69, 34.62], [3.21, 5.55, 32.67], [5.37, 1.54, 32.63], [4.04, 2.16, 30.79], [4.06, 4.51, 30.51], [0.53, 2.57, 48.18], [0.61, 4.98, 48.76], [-0.3, 5.62, 46.67], [2.12, 1.45, 46.62], [0.86, 2.34, 44.58], [0.75, 4.88, 44.63], [-0.28, 5.6, 42.61], [2.14, 1.43, 42.61], [0.88, 2.33, 40.61], [0.77, 4.86, 40.61], [-0.28, 5.6, 38.6], [2.14, 1.43, 38.61], [0.88, 2.33, 36.6], [0.77, 4.86, 36.6], [-0.24, 5.63, 34.57], [2.1, 1.46, 34.57], [0.8, 2.43, 32.6], [0.78, 4.95, 32.54], [0.32, 5.49, 30.13], [1.88, 1.29, 30.6]], "largest_force_eV_per_A": 0.069}, "notes_on_the_results": {"warnings": ["Alone, the slab of IrP₃ has states deep in its gap, as a face that isn't fully reconstructed does. Its bare levels, the dipole and the work may therefore be far from a real surface's, and so may the line-up where the crystals hardly bond.", "The joined cell has next to no gap in r²SCAN, so the offsets depend on how the states there are filled."]}, "run_times": ["structure search with the learned potential PET-MAD and D3 (104 atoms): 160 s on 16 vCPUs (AMD EPYC).", "r²SCAN+rVV10 potentials and edges of a bulk crystal in our DFT code, 2 runs (4 to 16 atoms): 5 s each on 16 vCPUs (AMD EPYC).", "HSE06 band edges of a bulk crystal in our DFT code, 2 runs (4 to 16 atoms): 7 to 12 s each on 16 vCPUs (AMD EPYC).", "r²SCAN+rVV10 relaxation of a slab in our DFT code, 5 runs (40 to 104 atoms): 28 to 488 s each on 16 vCPUs (Intel Xeon).", "r²SCAN+rVV10 single point of a slab in our DFT code, 5 runs (40 to 104 atoms): 24 to 142 s each on 16 vCPUs (Intel Xeon)."]}